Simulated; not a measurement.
{"formula": "Ba3Ni2Zn", "space_group": "Pnma", "property": "plasma frequency and Fermi velocity", "method": {"name": "r²SCAN", "program": "The DFT code and BoltzTraP2 26.3.1", "known_error": "In our tests on 28 metals, its plasma frequencies missed the measured ones by 13% in the median and were mostly too high, most of all in the magnets Fe and FeSn, at 1.7 and 2.6 times the measured."}, "notes": ["BoltzTraP2 interpolated the bands from 380 irreducible k-points. The sums over the Fermi surface are at 300 K, without spin–orbit coupling. The plasma frequency is Drude's, unscreened. All electrons are taken to have one mean free path λ, which isn't calculated. Correlations that make electrons heavier are left out."], "values": {"plasma_frequency_eV": 1.39, "rms_fermi_velocity_1e5_m_per_s": 1.96, "resistivity_times_mean_free_path_1e-16_ohm_m2": 54.1, "lowest_plasma_frequency_eV": 1.2, "highest_plasma_frequency_eV": 1.69, "resistivity_times_mean_free_path_along_best_axis_1e-16_ohm_m2": 39.1, "resistivity_times_mean_free_path_along_worst_axis_1e-16_ohm_m2": 69.1}, "structure": {"cell": {"a": 12.551, "b": 4.468, "c": 13.21}, "sites": [["Ba", "4c", 0.0726, 0.25, 0.1148], ["Ba", "4c", 0.1854, 0.25, 0.8026], ["Ba", "4c", 0.3772, 0.25, 0.0479], ["Ni", "4c", 0.2962, 0.25, 0.461], ["Ni", "4c", 0.4373, 0.25, 0.8242], ["Zn", "4c", 0.1303, 0.25, 0.3599]], "relaxed_in": "r²SCAN", "starting_structure": "a guess, made by putting other elements into a known structure and scaling its cell"}, "ground_state": {"method": "r²SCAN", "program": "dft", "energy_above_hull_meV_per_atom": 129, "magnetic_order": "none"}, "notes_on_the_results": {"notes": ["The plasma frequency is 1.69 eV along b, 1.22 along c and 1.20 along a, with a root mean square of 1.39. On their own k-mesh, these sums have 0.59 states per eV and atom at the Fermi level.", "The resistivity times λ is 39.1 × 10⁻¹⁶ Ω m² along b, 65.2 along c and 69.1 along a, with a harmonic mean of 54.1."]}, "run_times": {"this_property": ["r²SCAN single point with band energies, 7 runs (24 atoms, 84 k-points): from 51 s (bands at 65 k-points) to 5.4 min (bands at 320 k-points) on 16 vCPUs, summing to 19 min.", "BoltzTraP2, band interpolation and Boltzmann transport, 4 runs (24 atoms): from 2 s (12 bands, 144 irreducible k-points) to 4 s (12 bands, 380 irreducible k-points) on 4 vCPUs, summing to 13 s.", "Together these used 5.1 vCPU-hours."]}}